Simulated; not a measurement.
{"formula": "FrK5F6", "space_group": "C2/m", "property": "orbital make-up of the electronic states", "method": {"name": "r²SCAN, with Löwdin's projections of the states", "program": "our DFT code", "known_error": "In our tests on 61 crystals, our DFT code and VASP agreed within 0.05 eV on a centre and 1 point on a share nine times in ten, but another choice of orbitals often changes a share by 10 to 60% of itself, and typically moves a centre by 0.1 eV, or by 0.3 for an early metal's d and 0.7 for a metal's p."}, "notes": ["Our DFT code projects the states on free atoms' orbitals, made orthogonal by Löwdin's method, and our own script averages over energy, so counts and shares are approximate.", "A shell's centre is the mean energy of the middle 80% of its filled states, over all its element's atoms, and its marks are the means around their 10% and 90% points. Its count includes its share of the bonds, so a formally empty shell has one too.", "What a shell has below the lowest energy that is counted, as in the 2s bands of N, O and F, is left out, so its count can be short.", "Energies are from the valence-band top, and states are counted down to −12 eV, or −17 for K 3p. A shell may have gaps between its marks, so its centre is a mean and needn't be a level. Weight in a distant band can pull a mark far out, and the centre too.", "The shares of the highest filled and the lowest empty state are means over any states that are degenerate with them. Those within 0.3 eV can differ, since a flatter band nearby can outweigh that state.", "The values leave out spin–orbit coupling.", "The remaining notes are on the crystal's structure and ground state.", "Nearly all the compounds of Fr from which the hull is built are copies of like elements' compounds, so a missing competing phase is likelier than usual.", "The gap of a halide in r²SCAN is typically 25 to 35% too narrow, by our tests.", "With spin–orbit coupling a gap in r²SCAN is usually too narrow, so it needn't be nearer the real one than the gap without."], "caution": "Some of these results are doubtful; see the notes after them.", "values": {"filled_shells": {"K 3p": {"electrons_per_atom": 6.0, "centre_eV": -10.13, "lower_mark_eV": -10.3, "upper_mark_eV": -10.0}, "F 2p": {"electrons_per_atom": 5.8, "centre_eV": -0.54, "lower_mark_eV": -0.9, "upper_mark_eV": -0.1}}, "shares_within_0.3_eV_of_the_valence_band_top_percent": {"F 2p": 89, "the rest": 11}, "shares_within_0.3_eV_of_the_conduction_band_bottom_percent": {"F 2p": 1, "the rest": 99}, "shares_of_the_highest_filled_state_percent": {"F 2p": 89, "the rest": 11}, "shares_of_the_lowest_empty_state_percent": {"the rest": 100}}, "structure": {"cell": {"a": 6.731, "b": 11.629, "c": 6.705, "beta": 109.72}, "sites": [["Fr", "2a", 0, 0, 0], ["K", "2d", 0, 0.5, 0.5], ["K", "4g", 0, 0.3331, 0], ["K", "4h", 0, 0.1654, 0.5], ["F", "4i", 0.2694, 0, 0.7349], ["F", "8j", 0.2326, 0.32, 0.7408]], "relaxed_in": "r²SCAN", "starting_structure": "a guess, made by putting other elements into another crystal's structure, with its cell estimated from like compounds, by learned potentials and a fit to DFT's volumes"}, "ground_state": {"method": "r²SCAN", "program": "our DFT code", "energy_above_hull_meV_per_atom": 28, "magnetic_order": "none"}, "notes_on_the_results": {"notes": ["The highest energy at which K 3p holds most of the states is −9.89 eV, and the next band begins 5.60 eV above that.", "The rest of the states lies in shells that aren't named, such as most elements' outer s, or in no orbital, as between the atoms. At the conduction-band bottom it is so large that the named shells are a poor description. Most metals' empty p shells aren't projected on, so their neighbours' counts and shares take in part of that weight."]}, "run_times": {"this_property": ["Our DFT code, r²SCAN single point with density of states (12 atoms, 100 k-points, 900-point k-mesh for the density of states): 38 s on 16 vCPUs (Intel Xeon)."]}}